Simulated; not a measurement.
{"formula": "RaPtAsO6", "space_group": "P312", "property": "a calculation that gave no result", "of": {"calculation": "magnetocrystalline anisotropy", "settings": {"functional": "r2SCAN", "self-consistent": false}}, "method": {"name": "magnetocrystalline anisotropy, for the crystal as relaxed in r²SCAN", "program": "dft"}, "notes": ["The remaining notes are on the crystal's structure and ground state.", "Nearly all the compounds of Ra from which the hull is built are copies of like elements' compounds, so a missing competing phase is likelier than usual.", "Without a U, r²SCAN can turn an insulating oxide or halide with moments into a metal.", "r²SCAN can give a metal moments that are too large, or that the real one lacks, and can choose the wrong order."], "caution": "The crystal's structure or ground state is in some doubt; see the notes after the results.", "structure": {"cell": {"a": 5.102, "c": 6.007}, "sites": [["Ra", "1a", 0, 0, 0], ["As", "1d", "1/3", "2/3", 0.5], ["Pt", "1f", "2/3", "1/3", 0.5], ["O", "6l", 0.3714, -0.0194, 0.6765]], "relaxed_in": "r²SCAN", "starting_structure": "a guess, made by putting other elements into a known structure and scaling its cell"}, "ground_state": {"method": "r²SCAN", "program": "dft", "energy_above_hull_meV_per_atom": 78, "magnetic_order": "ferromagnetic", "kind_of_order_is_decided_in_this_method": false}, "notes_on_the_results": {"notes": ["The anisotropy is not settled, since the spins' response to spin–orbit coupling could not be solved.", "The remaining notes are on the crystal's structure and ground state.", "The magnetic order is undecided, since the lowest states are too close to rank with confidence.", "A distortion to a lower symmetry strains the crystal by up to 1.6% and shifts atoms by up to 0.04 Å, which is averaged out in the structure that is given."]}, "run_times": {"this_calculation": ["r²SCAN single point with force-theorem magnetic anisotropy, stopped by an error (9 atoms, 384 k-points, spin-polarised): 1.9 min on 16 vCPUs (Intel Xeon)."]}}